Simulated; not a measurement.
{"reaction": "Mo(C2H5)Cl3 + Zn(C2H5)2 → Mo(C2H5)2Cl2 + Zn(C2H5)Cl", "what": "Exchange of ligands in the gas: Cl on Mo changes places with C2H5 on the Zn of Zn(C2H5)2.", "about": "One reaction of two uncharged molecules in the gas. The first is a precursor for atomic layer or chemical vapour deposition, a fragment of one or the product of its earlier exchanges, and the other a co-reactant, etchant, by-product or radical that it may meet. Such reactions run where doses overlap, and are only analogues of those on a surface. The reaction was listed by rule, so the same pair may react faster in another way, and its molecules may never have been made. Each is taken as a monomer, though some, such as BH3 and many of Al's, dimerise. Formulas show which atoms are joined, and no multiple bonds.", "method": {"program": "PySCF 2.15.1, in Gaussian basis sets with density fitting. Elements beyond Kr have scalar-relativistic core potentials, and lighter ones no relativity.", "search": "The learned potential OrbMol-v2 searched each molecule's shapes, conformers and spins. It sought the path from random guesses with the bonds half made, and by drawing the free molecules together, and followed each saddle down on both sides. Isomers of one complex are taken to interconvert freely.", "structures": "The lowest few forms of each molecule and the lowest path's saddles were relaxed in ωB97X-D3(BJ), in def2-TZVP with def2-SVP on C and H. So were that path's intermediates, and the reactants' complex and the deepest one where the potential binds them by over 34 kJ/mol, in one whole spin. That functional also gave the harmonic vibrations (by finite differences), the dipoles, the Mayer bond orders and the Hirshfeld charges, whose free atoms are spherical, spin-restricted Hartree–Fock ones. A structure that is marked as repeated is ωB97X-V's instead, as are its vibrations.", "energies": "Single points on those structures in def2-TZVPD, with no counterpoise correction. ωB97M-V is the main method, and each molecule has the spin that is lowest in it. Open shells are unrestricted, and so is a singlet saddle, pair's complex or molecule with a partly filled d shell, where ωB97X-D3(BJ) finds that lower. Those states were tested for stability only in that functional, from which the others start. The d⁰ molecules of Cr, Ru and Os were tested too, unless a doubt says otherwise, but are taken as open shells only where all four functionals prefer that by 8 kJ/mol or more, since exact exchange favours it. Other singlet molecules are restricted and untested. r²SCAN has no exact exchange, and usually puts barriers too low. Spin–orbit coupling is left out, but for the levels of free O, OH and halogen atoms, which are from separate first-order PBE0 runs in our DFT code.", "CCSD(T)": "On restricted Hartree–Fock orbitals with a frozen core, in def2-TZVPP, plus MP2's change on going to def2-QZVPP. It isn't extrapolated to a complete basis. Transition metals' outer s and p shells, and the d shells of Ga to Br and In to I, are correlated in these valence bases with no counterpoise correction, which overbinds their saddles and complexes (by up to 26 kJ/mol, or 39%, in a few tests in MP2).", "thermal_terms": "Ideal gases at 1 bar, of rigid rotors with unscaled harmonic vibrations, each in one conformer. The entropy of modes under about 100 cm⁻¹ is damped by Grimme's formula. All the methods share these terms.", "rates": "Transition-state theory from the free reactants over each saddle, with Eckart's tunnelling. That is in series with their meeting, as hard spheres 5 Å across, and with the products' parting, by detailed balance with such a meeting (or for a single product, with its falling apart at kT/h). They're forward rates, in the limit of high pressure, with any complex in a steady state. An error of 10 kJ/mol changes one eightfold at 300 °C. The shared entropies' error can be tenfold too, and isn't in the spread."}, "known_errors": ["Against measurements on small molecules, ωB97M-V missed three of our five marks. Its reaction enthalpies are off by 7 kJ/mol on average (8%) in 27 cases with no transition metal, which passed, and by 20 (24%) in 14 with one, which missed. Its 16 rates of abstraction are off threefold on average, which passed. Its 12 other rates are off twentyfold, and their changes between like cases by 106%, which missed. The worst are its only two of transition metals: Ti(NMe2)4 with NH3 is ten million times too slow, for no known reason, and Fe(CO)4 with H2, which changes spin, 20,000 times too fast. Its 20 activation energies are off by 7 kJ/mol (42%), which missed. In that order CCSD(T), which lacks that Ti case, is off by 6%, 16%, elevenfold, eightfold and 21%. Four more cases have no calculated rate. Nearly all the rates are of silanes and germanes, and none is of Mo, W, Ru, Rh or Ir, nor of an exchange between centres, a silylation, an addition to an oxo or a transfer of O.", "In 47 random cases with a rate, most of them small, a separate search from other random starts gave one over ten times higher in 1 (2%), by 300,000 times, and over ten times lower in 2.", "DFT refines only the potential's lowest saddle for a stage, unless that fails. "], "molecules": {"Mo(C2H5)Cl3": {"spin": "triplet", "other_spins_over_it_kJ_mol": {"singlet, as one determinant that mixes spins (⟨S²⟩ is 0.99 in ωB97M-V), so the pure spin's gap can be twice this": {"ωB97M-V": 40.3, "PW6B95-D3(BJ)": 37.8, "PBE0-D3(BJ)": 43.7, "r²SCAN-D4": 52.5}}, "reacting_bonds": ["Mo–Cl 2.24 Å, order 1.08"], "charges_e": ["Mo +0.61"], "dipole_D": 2.13, "symmetry_number": 1}, "Zn(C2H5)2": {"spin": "singlet", "reacting_bonds": ["Zn–C 1.96 Å, order 0.97"], "charges_e": ["Zn +0.48"], "dipole_D": 0.13, "symmetry_number": 2}, "Mo(C2H5)2Cl2": {"spin": "triplet", "other_spins_over_it_kJ_mol": {"singlet, as one determinant that mixes spins (⟨S²⟩ is 0.92 in ωB97M-V), so the pure spin's gap can be twice this": {"ωB97M-V": 35.8, "PW6B95-D3(BJ)": 33.9, "PBE0-D3(BJ)": 38.4, "r²SCAN-D4": 45.8}}, "reacting_bonds": ["Mo–C 2.07 Å, order 1.04"], "charges_e": ["Mo +0.55"], "dipole_D": 5.66, "symmetry_number": 2}, "Zn(C2H5)Cl": {"spin": "singlet", "reacting_bonds": ["Zn–Cl 2.11 Å, order 1.02"], "charges_e": ["Zn +0.50"], "dipole_D": 2.61, "symmetry_number": 1}}, "reaction_enthalpy_at_298_K_kJ_mol": {"ωB97M-V": -45.8, "PW6B95-D3(BJ)": -45.4, "PBE0-D3(BJ)": -43.7, "r²SCAN-D4": -38.2, "CCSD(T)": -47.7, "range": "9.5 kJ/mol, 22% of their mean size", "signs": "agree"}, "of_which_zero_point_kJ_mol": 3.6, "reaction_entropy_at_298_K_J_mol_K": -32.1, "ωB97M-V_reaction_free_energy_at_1_bar_kJ_mol": {"100 °C": -34.6, "200 °C": -32.6, "300 °C": -30.8, "400 °C": -29.1}, "paths": [{"whole_spin": "triplet", "tries": 280, "path": "The lowest found. A lower one may exist.", "stages": [{"saddle_between": "the reactants' complex and the products' complex, by descents in DFT", "imaginary_mode_cm-1": "100i", "enthalpy_over_the_free_reactants_at_298_K_kJ_mol": {"ωB97M-V": -6.1, "PW6B95-D3(BJ)": -5.7, "PBE0-D3(BJ)": 2.8, "r²SCAN-D4": 0.4, "range": "8.9 kJ/mol, of values near zero", "signs": "differ"}, "of_which_zero_point_kJ_mol": 3.1, "entropy_at_298_K_J_mol_K": -214.9, "parting": ["Mo–Cl 2.37 Å, order 0.89", "Zn–C 2.05 Å, order 0.68"], "forming": ["Mo–C 2.55 Å, order 0.34", "Zn–Cl 2.62 Å, order 0.20"], "other_bonds_between_the_two": ["Cl–Zn 2.62 Å, order 0.17"], "charge_on_the_first_reactants_atoms_e": 0.04, "spin_on_them": 1.91, "structure_Å": "Mo 0.00 0.00 0.00; C -1.34 -1.27 -0.96; H -1.82 -0.78 -1.82; H -2.07 -1.75 -0.30; C -0.12 -2.09 -1.28; H -0.13 -3.10 -0.84; H 0.14 -2.11 -2.35; H 0.85 -1.67 -0.82; Cl 0.06 -1.45 1.87; Cl -1.76 1.33 0.72; Cl 1.08 0.91 -1.79; Zn 0.00 1.04 2.64; C 1.60 1.40 1.41; H 2.23 1.22 2.31; H 2.14 0.78 0.67; C 1.66 2.88 1.02; H 1.01 3.10 0.16; H 1.31 3.52 1.85; H 2.68 3.21 0.76; C -0.87 1.42 4.36; H -0.12 1.40 5.17; H -1.57 0.59 4.57; C -1.64 2.75 4.38; H -2.15 2.92 5.35; H -0.97 3.61 4.22; H -2.41 2.80 3.59"}], "lowest_complexes_found": [{"what": "the products' complex", "enthalpy_over_the_free_reactants_at_298_K_kJ_mol": {"ωB97M-V": -133.8, "PW6B95-D3(BJ)": -121.8, "PBE0-D3(BJ)": -118.8, "r²SCAN-D4": -110.9, "range": "22.9 kJ/mol, 19% of their mean size", "signs": "agree"}, "entropy_at_298_K_J_mol_K": -219.5, "parting": ["Mo–Cl 2.55 Å, order 0.51", "Zn–C 4.87 Å, order 0.00"], "forming": ["Mo–C 2.09 Å, order 0.99", "Zn–Cl 2.28 Å, order 0.58"], "other_bonds_between_the_two": ["Mo–C 2.43 Å, order 0.28", "Mo–H 2.00 Å, order 0.22", "Cl–Zn 2.34 Å, order 0.48"], "charge_on_the_first_reactants_atoms_e": -0.22, "spin_on_them": 1.95}]}], "rates": {"°C": [100, 200, 300, 400], "log10_rate_constant_cm3_per_molecule_and_s": {"ωB97M-V": [-16.8, -16.8, -16.7, -16.7], "PW6B95-D3(BJ)": [-16.9, -16.8, -16.8, -16.7], "PBE0-D3(BJ)": [-18.0, -17.8, -17.6, -17.4], "r²SCAN-D4": [-17.7, -17.5, -17.3, -17.2], "range": [1.2, 1.0, 0.9, 0.7]}, "ωB97M-V_log10_chance_per_collision": [-7.2, -7.2, -7.2, -7.2], "ωB97M-V_limited_at_300_°C_by": "a saddle", "ωB97M-V_tunnelling_factor_at_the_highest_saddle": [1.0, 1.0, 1.0, 1.0]}, "doubts": ["Some of these results are doubtful; see the notes after them."], "notes_on_the_results": {"doubts": ["Its highest saddle lies below the free reactants in electronic energy, where transition-state theory overstates the rate. No barrier was sought on the way into the complex before it."]}, "run_times": ["search over shapes, conformers and spins, with the learned potential OrbMol-v2, 4 runs (9 to 17 atoms): 19 to 117 s each on 4 vCPUs (AMD EPYC).", "ωB97X-D3(BJ) relaxations and vibrations, and single points in four functionals, in PySCF, 2 runs (11 to 15 atoms): 303 to 1,506 s each on 8 vCPUs (AMD EPYC).", "ωB97X-D3(BJ) relaxations and vibrations, and single points in four functionals, in PySCF (17 atoms): 2,677 s on 16 vCPUs (AMD EPYC).", "ωB97X-D3(BJ) relaxations and vibrations, and single points in four functionals, in PySCF (9 atoms): 205 s on 4 vCPUs (AMD EPYC).", "search for a reaction's path, with the learned potential OrbMol-v2, 2 runs (26 atoms): 1,606 to 1,840 s each on 16 vCPUs (AMD EPYC).", "ωB97X-D3(BJ) saddle search and vibrations, and single points in four functionals, in PySCF (26 atoms): 12,821 s on 16 vCPUs (Intel Xeon).", "ωB97X-D3(BJ) relaxation of a complex, its vibrations, and single points in four functionals, in PySCF, 2 runs (26 atoms): 9,705 to 11,365 s each on 16 vCPUs (AMD EPYC, Intel Xeon).", "ωB97X-V relaxation of a complex, its vibrations, and single points in four functionals, in PySCF (26 atoms): 11,288 s on 32 vCPUs (AMD EPYC).", "CCSD(T) in a triple-zeta basis, and MP2 in that and a quadruple-zeta one, in PySCF, 2 runs (11 to 17 atoms): 6,628 to 20,138 s each on 32 vCPUs (AMD EPYC).", "CCSD(T) in a triple-zeta basis, and MP2 in that and a quadruple-zeta one, in PySCF (15 atoms): 1,568 s on 16 vCPUs (AMD EPYC).", "CCSD(T) in a triple-zeta basis, and MP2 in that and a quadruple-zeta one, in PySCF (9 atoms): 350 s on 8 vCPUs (AMD EPYC)."]}